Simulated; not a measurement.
{"property": "how strain changes a point defect's energies", "host": "rutile GeO2", "formula": "GeO2", "defect": "Ga on a site of Ge paired with a vacancy of O", "symbol": "Ga_Ge–v_O", "method": "Plane-wave PAW DFT, in a supercell of 144 sites with one k-point away from Γ, Gaussian smearing of 0.01 eV and no symmetry, at 0 K and without vibrations, dispersion or spin–orbit coupling. Each charge starts from its own lowest site, structure and spin, which a search of many sites, rebonded shapes and random moves had found in r²SCAN and HSE06, without strain and with an older build. HSE06 relaxed the atoms to 0.005 eV/Å without strain, and to 0.01 at each strain of the series. DD-r²SCAN and r²SCAN each moved the atoms again, without strain. Each method has its own lattice and elastic constants, and its cutoff's middle is 510 eV in HSE06, 570 eV in DD-r²SCAN and 570 eV in r²SCAN. DD-r²SCAN is a dielectric-dependent global hybrid on r²SCAN, whose 24.9% of exact exchange is the inverse of r²SCAN's optical permittivity. G₀W₀ gives only the slope of the host's gap, on r²SCAN's orbitals and lattice and among 4×4×4 k-points, and warned that its gap or screening isn't converged. Each relaxed cell was searched for lower electronic states. A strained one starts from the unstrained structure and magnetic order, so another form may come lower under strain. Dipoles come from the stress less the perfect supercell's, averaged over the defect's own symmetry. Charged formation energies have Kumagai and Oba's correction, with r²SCAN's static permittivity and its slope in the strain. Their dipoles take the band edge's own slope, in place of the program's estimated offset.", "known_error": "Against measurements, and as a share of their mean size, HSE06 missed the volumes of 12 dopants in Si, Ge, GaAs and diamond by 20% on average, the pressure shifts of 16 levels in Si, Ge, GaAs and InP by 19%, and the traceless dipoles of 6 defects in Si and diamond by 26%, with every clear sign right. Most of those levels' shifts are largely the band's own. No other host was checked, and so no oxide or nitride.", "definitions": "Strain and stress are positive in tension. The conventional cell's a lies along x and its b in the plane of x and y, and tensors are listed as xx, yy, zz, yz, xz and xy. The elastic dipole is minus the formation energy's slope in the strain, with the atoms' chemical potentials fixed. The relaxation volume is that energy's slope in the pressure, where 1 Å³ is 6.24 meV/GPa. It's the crystal's change of volume at a fixed number of sites. An atom's listed neighbours are only its nearest, and may leave out bonds that are over about a tenth longer. So these volumes and the series leave out the new site that a vacancy's atom may take elsewhere, which its formation volume and enthalpy would include. A charged defect's values depend on where its electrons go, and have the Fermi level tied to the valence band's top unless they name the conduction band. Where a strain splits either edge, dipoles and slopes take its mean, while the series takes the highest valence state and the lowest conduction one. Under biaxial strain the crystal is a film on the named plane with a free face, and under uniaxial stress a bar along the named direction with free sides, both by linear elasticity. The values hold only for the printed form and its copies under the host's symmetry. Any form on an unlike site or along an unlike bond wasn't strained, though it can lie close in energy and have slopes of the other sign.", "notes": [], "host_crystal": {"space_group": "P4_2/mnm", "a_b_c_Å": {"HSE06": [4.408, 4.408, 2.861], "DD-r²SCAN": [4.369, 4.369, 2.844], "r²SCAN": [4.412, 4.412, 2.87]}, "volume_per_atom_Å3": {"HSE06": 9.27, "DD-r²SCAN": 9.05, "r²SCAN": 9.31}, "bulk_modulus_GPa": {"HSE06": 244, "DD-r²SCAN": 274, "r²SCAN": 241}, "elastic_constants_in_HSE06_GPa": {"C11": 330, "C12": 179, "C13": 183, "C33": 603, "C44": 158, "C66": 261}, "band_gap_eV": {"HSE06": 3.85, "DD-r²SCAN": 5.43, "r²SCAN": 2.5}, "gap_under_pressure_meV_per_GPa": {"HSE06": 52.8, "DD-r²SCAN": 52.1, "r²SCAN": 51.4, "G₀W₀": 64.3}, "dipole_to_add_per_unit_charge_for_the_conduction_band_in_HSE06_eV": [11.6, 11.6, 20.1, 0.0, 0.0, 0.0]}, "states": [{"charge": 1, "net_spin_μB": 0, "structure_in_HSE06": {"point_group_within_0.1_Å": "m", "in_words": "One Ga has 5 O at 1.83 to 1.94 Å, and lies 0.21 Å from a site of Ge, which in the perfect crystal has 6 neighbours at a mean 1.88 Å. A site of O, which in the perfect crystal has 3 neighbours at a mean 1.88 Å, is empty, with 1 Ga at 2.07 Å and 2 Ge at 2.12 to 2.17 Å from its middle.", "nearest_atoms_Å": ["Ga -0.48 -0.48 -0.78", "O -1.27 -1.27 -2.22", "O -1.16 -1.16 0.84", "O 0.48 0.48 -2.13", "O -1.70 1.01 -0.64", "O 1.01 -1.70 -0.64", "Ge -0.51 -0.51 2.37", "Ge 2.02 2.02 0.77"]}, "Bader_charges_and_volumes_in_HSE06": "Ga +2.05 e and 7.9 Å³; the perfect host's Ge +2.64 e and 5.9 Å³; the perfect host's O -1.32 e and 11.0 Å³", "elastic_dipole_eV": {"HSE06": [5.8, 5.8, 8.9, -0.9, -0.9, 6.6], "DD-r²SCAN": [5.7, 5.7, 9.3, -0.9, -0.9, 6.6], "r²SCAN": [5.2, 5.2, 8.3, -0.8, -0.8, 6.0]}, "relaxation_volume_Å3": {"HSE06": 4.1, "DD-r²SCAN": 3.7, "r²SCAN": 3.8}, "relaxation_volume_with_the_Fermi_level_at_the_conduction_band_Å3": {"HSE06": 12.5, "DD-r²SCAN": 12.1, "r²SCAN": 12.0}, "slopes_of_the_formation_energy": {"meV_per_%_of_biaxial_strain": {"(0 0 1)": {"HSE06": -62, "DD-r²SCAN": -58, "r²SCAN": -53}}, "meV_per_%_of_strain_under_uniaxial_stress": {"[1 0 0]": {"HSE06": -17, "DD-r²SCAN": -15, "r²SCAN": -14}}}}, {"charge": -1, "net_spin_μB": 0, "structure_in_HSE06": {"point_group_within_0.1_Å": "mm2", "in_words": "One Ga has 5 O at 1.87 to 1.91 Å, and lies on a site of Ge, which in the perfect crystal has 6 neighbours at a mean 1.89 Å. A site of O, which in the perfect crystal has 3 neighbours at a mean 1.88 Å, is empty, with 2 Ge at 1.75 Å and 1 Ga at 2.05 Å from its middle.", "nearest_atoms_Å": ["Ga 0.72 0.72 0.00", "Ge -1.54 -1.54 1.32", "Ge -1.54 -1.54 -1.32", "O 2.04 2.04 0.00", "O 1.46 -0.28 1.46", "O -0.28 1.46 -1.46", "O -0.28 1.46 1.46", "O 1.46 -0.28 -1.46"]}, "Bader_charges_and_volumes_in_HSE06": "Ga +2.02 e and 7.5 Å³", "elastic_dipole_eV": {"HSE06": [7.3, 7.3, -0.1, 0.0, 0.0, 2.1], "DD-r²SCAN": [7.1, 7.1, -1.3, 0.0, 0.0, 1.8], "r²SCAN": [7.2, 7.2, 0.2, 0.0, 0.0, 1.7]}, "relaxation_volume_Å3": {"HSE06": 4.1, "DD-r²SCAN": 3.4, "r²SCAN": 4.1}, "relaxation_volume_with_the_Fermi_level_at_the_conduction_band_Å3": {"HSE06": -4.4, "DD-r²SCAN": -5.0, "r²SCAN": -4.2}, "slopes_of_the_formation_energy": {"meV_per_%_of_biaxial_strain": {"(0 0 1)": {"HSE06": -147, "DD-r²SCAN": -150, "r²SCAN": -143}}, "meV_per_%_of_strain_under_uniaxial_stress": {"[1 0 0]": {"HSE06": -40, "DD-r²SCAN": -39, "r²SCAN": -38}}}}], "levels": [{"transition": "(+1/-1)", "notes": ["These charges' lowest forms are different centres, on unlike sites, along unlike axes or with their parts exchanged. So this level and its shifts hold only if the defect can move from one to the other."], "above_the_valence_band_eV": {"HSE06": 3.0, "DD-r²SCAN": 3.67, "r²SCAN": 2.01}, "growth_of_its_distance_from_the_valence_band_meV_per_GPa": {"HSE06": 0, "DD-r²SCAN": -1, "r²SCAN": 1}, "growth_of_its_distance_from_the_conduction_band_meV_per_GPa": {"HSE06": 53, "DD-r²SCAN": 53, "r²SCAN": 50}}], "agreement_of_the_methods": "Each of the defect's volumes and slopes has 3 methods. Of the 9 that aren't close to zero, they agree on every sign, and their range is a median 9% of the largest size.", "series_in_HSE06": {"hydrostatic_pressure": {"volume_change_%": [-1.5, 0.0, 1.5], "pressure_GPa": [3.84, 0.0, -3.49], "band_gap_eV": [4.052, 3.854, 3.665], "charge_+1": {"change_in_formation_energy_meV": [88, 0, -98], "the_same_at_the_conduction_band_meV": [287, 0, -287], "mean_distance_from_Ga_to_its_5_nearest_O_Å": [1.889, 1.898, 1.907], "mean_distance_from_an_empty_site_of_O_to_its_neighbours_Å": [2.106, 2.122, 2.138]}, "charge_-1": {"change_in_formation_energy_meV": [89, 0, -102], "mean_distance_from_Ga_to_its_5_nearest_O_Å": [1.898, 1.904, 1.91], "mean_distance_from_an_empty_site_of_O_to_its_neighbours_Å": [1.823, 1.85, 1.876]}, "(+1/-1)_between_different_centres_above_the_valence_band_eV": [3.005, 3.004, 3.003]}, "biaxial_strain_on_(0 0 1)": {"strain_%": [-2.0, -1.0, 0.0, 1.0, 2.0], "stress_GPa": [-8.97, -4.23, 0.0, 3.73, 6.98], "volume_change_per_unit_strain": 1.39, "band_gap_eV": [4.126, 3.977, 3.854, 3.756, 3.685], "rise_of_the_valence_top_beyond_its_mean_slope_meV": [-15, -4, 0, -4, -15], "charge_+1": {"change_in_formation_energy_meV": [79, 51, 0, -73, -170], "the_same_at_the_conduction_band_meV": [352, 174, 0, -171, -338], "mean_distance_from_Ga_to_its_5_nearest_O_Å": [1.883, 1.891, 1.898, 1.905, 1.912], "mean_distance_from_an_empty_site_of_O_to_its_neighbours_Å": [2.096, 2.109, 2.122, 2.135, 2.146]}, "charge_-1": {"change_in_formation_energy_meV": [267, 143, 0, -155, -315], "mean_distance_from_Ga_to_its_5_nearest_O_Å": [1.906, 1.904, 1.904, 1.904, 1.905], "mean_distance_from_an_empty_site_of_O_to_its_neighbours_Å": [1.791, 1.821, 1.85, 1.877, 1.903]}, "(+1/-1)_between_different_centres_above_the_valence_band_eV": [3.098, 3.05, 3.004, 2.963, 2.932]}, "uniaxial_stress_along_[1 0 0]": {"strain_%": [-1.0, 0.0, 1.0], "stress_GPa": [-2.19, 0.0, 2.19], "volume_change_per_unit_strain": 0.38, "band_gap_eV": [3.891, 3.854, 3.829], "rise_of_the_valence_top_beyond_its_mean_slope_meV": [-7, 0, -6], "charge_+1": {"change_in_formation_energy_meV": [7, 0, -26], "the_same_at_the_conduction_band_meV": [44, 0, -51], "mean_distance_from_Ga_to_its_5_nearest_O_Å": [1.896, 1.898, 1.9], "mean_distance_from_an_empty_site_of_O_to_its_neighbours_Å": [2.119, 2.122, 2.126]}, "charge_-1": {"change_in_formation_energy_meV": [45, 0, -37], "mean_distance_from_Ga_to_its_5_nearest_O_Å": [1.904, 1.904, 1.904], "mean_distance_from_an_empty_site_of_O_to_its_neighbours_Å": [1.842, 1.85, 1.858]}, "(+1/-1)_between_different_centres_above_the_valence_band_eV": [3.023, 3.004, 2.999]}}, "run_times": ["HSE06 relaxation and search for lower states of the perfect supercell, in the DFT code (144 atoms): 21 s on one H200.", "HSE06 relaxation and search for lower states, in the DFT code, 2 runs (143 atoms): 24 to 26 s each on one H100.", "HSE06 relaxations and searches for lower states under strain of the perfect supercell, in the DFT code, 2 runs (144 atoms): 35 to 42 s each on one H200.", "HSE06 relaxations and searches for lower states under strain of the perfect supercell, in the DFT code (144 atoms): 75 s on one H100.", "HSE06 relaxations and searches for lower states under strain, in the DFT code, 2 runs (143 atoms): 143 to 156 s each on one H100.", "DD-r²SCAN relaxation and search for lower states of the perfect supercell, in the DFT code (144 atoms): 28 s on one H200.", "DD-r²SCAN relaxation and search for lower states, in the DFT code, 2 runs (143 atoms): 34 to 37 s each on one H100.", "r²SCAN relaxation and search for lower states of the perfect supercell, in the DFT code (144 atoms): 155 s on 8 vCPUs (Intel Xeon).", "r²SCAN relaxation and search for lower states, in the DFT code, 2 runs (143 atoms): 123 to 184 s each on 8 vCPUs (AMD EPYC 9755)."]}